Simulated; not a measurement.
{"material": "I4₁/amd TiO₂(112) on P4/nmm ThOS(001)", "family": "junctions of semiconductors and insulators", "design": {"substrate": "ThOS", "film": "TiO2 I4_1/amd", "fit": 1}, "method": "One abrupt interface between two stoichiometric slabs in vacuum, at 0 K, with the film strained to the substrate. Each crystal was relaxed beforehand in r²SCAN+rVV10 in VASP. The learned potential PET-MAD ranked its faces and endings, and with D3 chose the arrangement, and but for a ferromagnet set the film's thinning and inner displacements and each slab's far face, which DFT holds as they are. r²SCAN+rVV10 in our DFT code (PAW, 480 eV, dipole correction) relaxed up to 6 Å on each side of the interface, and the same atoms of each slab alone, for up to three pairs of endings. The values are those of the pair with the highest work of separation less what its two cuts cost in the potential. Band edges are those of the unstrained bulk crystals in HSE06, plus any spin–orbit shift from r²SCAN in VASP, lined up by the atoms' potentials in each slab's middle, and followed to the interface along any field there.", "check_against_measurements": {"summary": "The valence offsets were compared with published measurements on 103 pairs, whatever face was measured, and the conduction offsets on 40, many of them derived from measured gaps. They were 0.91 and 0.93 eV off (root mean square). Half of the valence offsets were within 0.38 eV, but 19 missed by over 1 eV, and the worst by 3.9 eV. Sorted afterwards, those with a face that is said to be made neutral by a partly filled plane, or with a warning of a field, did no better than predicting no change, and those with a gap of over 6 eV were about 1.2 eV off. The work and the dipole are unchecked. About a fifth of the library was added after this comparison: most of its magnets, ordered alloys and semimetals, every crystal of over 24 atoms, and those with Pr, Nd or a noble gas.", "properties": {"valence offset": {"bar": "missed, with a mean error in a change of 0.92 eV, against a bar of 0.35 and 1.76 for predicting no change", "least_change_taken_as_resolved": "0.95 eV"}, "conduction offset": {"bar": "missed, with a mean error in a change of 0.70 eV, against a bar of 0.35 and 1.42 for predicting no change", "least_change_taken_as_resolved": "0.95 eV"}}}, "known_limit": "Our DFT code often warns that a k-mesh, which is shifted off Γ, lacks the crystal's symmetry. For 107 bulk crystals with that warning, the HSE06 gaps were within 0.1 eV of VASP's. Its effect on the slabs is untested.", "warnings": ["Nothing tests whether the two crystals would react, or whether this interface could be grown. Other faces, endings or oxygen contents can give very different values."], "substrate": {"formula": "ThOS", "space_group": "P4/nmm", "lattice_lengths_A": [3.967, 3.967, 6.753], "face": "(001)", "cells_in_the_ending": 1, "outer_planes_before_relaxing": "S, Th at 1.1 Å, O₂ at 2.4 Å", "hse06_gap_eV": 1.85, "spin_orbit_coupling_included": true, "bare_ionisation_energy_eV": 6.81, "bare_electron_affinity_eV": 4.97}, "film": {"formula": "TiO2", "space_group": "I4_1/amd", "lattice_lengths_A": [3.785, 3.785, 9.516], "face": "(112)", "cells_in_the_ending": 1, "outer_planes_before_relaxing": "O₂, Ti₂ at 1.0 Å, O₂ at 1.9 Å, O₂ at 2.3 Å", "hse06_gap_eV": 3.59, "spin_orbit_coupling_included": false, "bare_ionisation_energy_eV": 8.74, "bare_electron_affinity_eV": 5.15}, "fit": "1 cell of TiO₂(112) on 2 of ThOS(001), with [11-1] along [110], in 31.5 Å² and 96 atoms; the film is strained by +4.8% and +2.8% in the plane and −4.2% along its normal", "values": {"valence_offset_eV": -2.05, "conduction_offset_eV": -0.31, "work_of_separation_J_per_m2": 1.45, "shortest_distance_across_A": 2.41, "interface_dipole_eV": -0.12, "alignment": "staggered (type II), with the lower conduction edge in TiO₂ and the higher valence edge in ThOS"}, "standard_errors": {}, "definitions": {"valence_offset_eV": "The film's valence edge less the substrate's.", "conduction_offset_eV": "The film's conduction edge less the substrate's.", "work_of_separation_J_per_m2": "The energy to part the interface into two relaxed slabs, with the film still strained.", "shortest_distance_across_A": "The shortest distance between an atom of the substrate and one of the film.", "interface_dipole_eV": "How far joining raises the film's levels against the substrate's, from where a common vacuum level puts them."}, "search": ["the learned potential PET-MAD, with D3's dispersion, relaxed 32 placings, and has a work of separation of 1.51 J/m² for this one", "ThOS ends, before relaxing and in one cell of its face, in S, Th at 1.1 Å, O₂ at 2.4 Å", "TiO₂ ends, before relaxing and in one cell of its face, in O₂, Ti₂ at 1.0 Å, O₂ at 1.9 Å, O₂ at 2.3 Å"], "other_endings": [], "bonding": "shortest distance across 2.41 Å (O–Th, the film's atom first); contacts within 1.17 times their covalent radii and 0.7 Å of both atoms' shortest: O–Th 6.4 per nm² at 2.41 Å, Ti–S 6.4 per nm² at 2.49 Å", "structure": {"cell_A": [[3.967, 3.967, 0.0], [-3.967, 3.967, 0.0], [0.0, 0.0, 57.6]], "symbols": "S Th O O Th S S Th O O Th S S Th O O Th S S Th O O Th S S Th O O Th S S Th O O Th S S Th O O Th S S Th O O Th S O O Ti Ti O O O O Ti Ti O O O O Ti Ti O O O O Ti Ti O O O O Ti Ti O O O O Ti Ti O O O O Ti Ti O O O O Ti Ti O O", "substrate_atoms": 48, "positions_from_the_learned_potential_A": [[-1.99, 3.97, 6.97], [-0.0, 1.98, 8.1], [-3.96, 3.97, 9.43], [-1.98, 5.95, 9.43], [-1.98, 3.97, 10.77], [0.0, 1.98, 11.86], [-1.98, 3.97, 13.74], [0.0, 1.98, 14.82], [0.0, 0.0, 16.17], [1.98, 1.98, 16.17], [-1.98, 3.97, 17.53], [0.0, 1.98, 18.61], [-1.98, 3.97, 20.49], [0.0, 1.98, 21.58], [0.0, 0.0, 22.93], [1.98, 1.98, 22.93], [-1.98, 3.97, 24.28], [0.0, 1.98, 25.37], [-1.98, 3.97, 27.24], [-0.01, 1.99, 28.35], [-0.0, 7.93, 29.68], [-1.98, 5.95, 29.68], [-2.02, 3.97, 31.04], [-0.11, 2.1, 32.07], [1.98, 3.97, 6.97], [-0.0, 5.95, 8.1], [0.0, 3.97, 9.43], [-1.98, 1.98, 9.43], [1.98, 3.97, 10.77], [-0.0, 5.95, 11.86], [1.98, 3.97, 13.74], [-0.0, 5.95, 14.82], [0.0, 3.97, 16.17], [1.98, 5.95, 16.17], [1.98, 3.97, 17.53], [-0.0, 5.95, 18.61], [1.98, 3.97, 20.49], [-0.0, 5.95, 21.58], [0.0, 3.97, 22.93], [1.98, 5.95, 22.93], [1.98, 3.97, 24.28], [-0.0, 5.95, 25.37], [1.98, 3.97, 27.24], [0.01, 5.94, 28.35], [0.0, 3.97, 29.66], [-1.97, 1.98, 29.66], [2.0, 3.93, 31.04], [0.11, 5.84, 32.07], [0.77, 5.58, 50.63], [-0.37, 2.76, 50.63], [-1.98, 2.57, 49.66], [0.58, 3.97, 49.66], [2.23, 5.04, 48.73], [-0.91, 4.22, 48.73], [1.61, 2.66, 48.47], [-3.29, 3.59, 48.47], [2.94, 3.73, 47.49], [-2.22, 4.92, 47.5], [-0.82, 6.05, 46.58], [0.1, 1.17, 46.59], [-1.4, 3.66, 46.17], [1.68, 4.55, 46.17], [-0.09, 4.82, 45.27], [-1.13, 1.9, 45.28], [0.18, 3.09, 44.36], [1.1, 6.14, 44.37], [-0.36, 0.7, 43.96], [-1.29, 5.58, 43.94], [0.94, 1.88, 43.04], [-0.1, 6.9, 43.05], [-2.76, 4.12, 42.13], [2.13, 3.2, 42.14], [0.67, 5.69, 41.72], [-0.26, 2.64, 41.71], [-1.99, 2.91, 40.81], [0.93, 3.96, 40.81], [2.24, 5.15, 39.9], [-0.8, 4.23, 39.91], [1.7, 2.75, 39.49], [-3.19, 3.67, 39.48], [3.0, 3.94, 38.57], [-2.01, 4.99, 38.58], [-0.67, 6.16, 37.67], [0.21, 1.32, 37.68], [-1.27, 3.78, 37.23], [1.8, 4.68, 37.23], [0.1, 4.94, 36.36], [-1.0, 2.09, 36.36], [0.27, 3.24, 35.38], [1.26, 6.22, 35.39], [-0.19, 0.86, 35.09], [-1.12, 5.75, 35.08], [1.24, 2.04, 34.2], [0.06, 7.19, 34.2], [-2.5, 4.18, 33.36], [2.2, 3.45, 33.36]], "relaxed_positions_A": [[-1.99, 3.97, 6.97], [-0.0, 1.98, 8.1], [-3.96, 3.97, 9.43], [-1.98, 5.95, 9.43], [-1.98, 3.97, 10.77], [0.0, 1.98, 11.86], [-1.98, 3.97, 13.74], [0.0, 1.98, 14.82], [0.0, 0.0, 16.17], [1.98, 1.98, 16.17], [-1.98, 3.97, 17.53], [0.0, 1.98, 18.61], [-1.98, 3.97, 20.49], [0.0, 1.98, 21.58], [0.0, 0.0, 22.93], [1.98, 1.98, 22.93], [-1.98, 3.97, 24.28], [0.0, 1.98, 25.37], [-1.98, 3.97, 27.24], [-0.01, 1.99, 28.33], [-0.0, 7.93, 29.69], [-1.98, 5.95, 29.69], [-2.01, 3.97, 31.03], [-0.1, 2.11, 32.11], [1.98, 3.97, 6.97], [-0.0, 5.95, 8.1], [0.0, 3.97, 9.43], [-1.98, 1.98, 9.43], [1.98, 3.97, 10.77], [0.0, 5.95, 11.86], [1.98, 3.97, 13.74], [0.0, 5.95, 14.82], [0.0, 3.97, 16.17], [1.98, 5.95, 16.17], [1.98, 3.97, 17.53], [0.0, 5.95, 18.61], [1.98, 3.97, 20.49], [0.0, 5.95, 21.58], [0.0, 3.97, 22.93], [1.98, 5.95, 22.93], [1.98, 3.97, 24.28], [0.0, 5.95, 25.37], [1.98, 3.97, 27.24], [0.01, 5.94, 28.33], [0.0, 3.98, 29.67], [-1.97, 1.99, 29.67], [1.99, 3.94, 31.03], [0.13, 5.85, 32.1], [0.75, 5.56, 50.64], [-0.39, 2.74, 50.64], [-2.0, 2.55, 49.67], [0.57, 3.95, 49.68], [2.22, 5.03, 48.74], [-0.93, 4.2, 48.74], [1.59, 2.64, 48.49], [-3.31, 3.57, 48.48], [2.92, 3.71, 47.51], [-2.24, 4.9, 47.51], [-0.84, 6.04, 46.6], [0.09, 1.15, 46.6], [-1.41, 3.64, 46.19], [1.66, 4.53, 46.18], [-0.1, 4.8, 45.29], [-1.15, 1.89, 45.3], [0.16, 3.07, 44.38], [1.09, 6.12, 44.39], [-0.38, 0.68, 43.97], [-1.3, 5.56, 43.96], [0.93, 1.87, 43.05], [-0.12, 6.88, 43.06], [-2.78, 4.1, 42.14], [2.12, 3.18, 42.15], [0.65, 5.67, 41.74], [-0.27, 2.62, 41.73], [-2.01, 2.9, 40.82], [0.91, 3.95, 40.83], [2.22, 5.13, 39.91], [-0.82, 4.21, 39.92], [1.68, 2.74, 39.5], [-3.21, 3.65, 39.49], [2.99, 3.93, 38.59], [-2.02, 4.98, 38.59], [-0.7, 6.15, 37.7], [0.2, 1.29, 37.71], [-1.27, 3.77, 37.26], [1.79, 4.68, 37.25], [0.08, 4.94, 36.36], [-1.0, 2.07, 36.36], [0.27, 3.25, 35.4], [1.27, 6.22, 35.4], [-0.19, 0.86, 35.1], [-1.12, 5.76, 35.1], [1.24, 2.06, 34.2], [0.08, 7.19, 34.2], [-2.48, 4.19, 33.38], [2.2, 3.47, 33.38]], "largest_force_eV_per_A": 0.053}, "run_times": ["structure search with the learned potential PET-MAD and D3 (96 atoms): 143 s on 16 vCPUs (AMD EPYC).", "r²SCAN+rVV10 potentials and edges of a bulk crystal in our DFT code, 2 runs (6 atoms): 7 to 9 s each on 16 vCPUs (Intel Xeon).", "HSE06 band edges of a bulk crystal in our DFT code, 2 runs (6 atoms): 6 to 8 s each on 16 vCPUs (AMD EPYC).", "r²SCAN+rVV10 relaxation of a slab in our DFT code, 3 runs (48 to 96 atoms): 45 to 243 s each on 16 vCPUs (AMD EPYC, Intel Xeon).", "r²SCAN+rVV10 single point of a slab in our DFT code, 3 runs (48 to 96 atoms): 17 to 105 s each on 16 vCPUs (AMD EPYC, Intel Xeon)."]}